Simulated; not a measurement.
{"formula": "Ra3ThTe7", "space_group": "Imm2", "property": "orbital make-up of the electronic states", "method": {"name": "r²SCAN+rVV10, with Löwdin's projections of the states", "program": "our DFT code", "known_error": "In our tests on 61 crystals, our DFT code and VASP agreed within 0.05 eV on a centre and 1 point on a share nine times in ten, but another choice of orbitals often changes a share by 10 to 60% of itself, and typically moves a centre by 0.1 eV, or by 0.3 for an early metal's d and 0.7 for a metal's p."}, "notes": ["Our DFT code projects the states on free atoms' orbitals, made orthogonal by Löwdin's method, and our own script averages over energy, so counts and shares are approximate.", "A shell's centre is the mean energy of the middle 80% of its filled states, over all its element's atoms, and its marks are the means around their 10% and 90% points. Its count includes its share of the bonds, so a formally empty shell has one too.", "Energies are from the valence-band top, and states are counted down to −12 eV, or −17 for Th 6d, Te 5s and Te 5p. A shell may have gaps between its marks, so its centre is a mean and needn't be a level. Weight in a distant band can pull a mark far out, and the centre too.", "The shares of the highest filled and the lowest empty state are means over any states that are degenerate with them. Those within 0.3 eV can differ, since a flatter band nearby can outweigh that state.", "In reality the 5f states of Th are much changed by spin–orbit coupling and by correlation, which are left out, so their figures are only a rough guide.", "The rest of the states lies in shells that aren't named, such as most elements' outer s, or in no orbital, as between the atoms. Most metals' empty p shells aren't projected on, so their neighbours' counts and shares take in part of that weight.", "The empty d shell of Ra is projected on for the shares, and not for the counts.", "The d shells of Ra and Th are wide enough to take in part of the neighbours' states, so their weight in the filled states can be too high.", "The f shell of Th is empty in the free atom, so its count is mixed in from other states, and its weight in the filled states depends much on the projection.", "These states are calculated without spin–orbit coupling, which would split Te 5p, Th 5f and Th 6d.", "The remaining notes are on the crystal's structure and ground state.", "Nearly all the compounds of Ra from which the hull is built are copies of like elements' compounds, so a missing competing phase is likelier than usual.", "Without spin–orbit coupling, a narrow gap in r²SCAN+rVV10 of a compound of Sb, Te, Hg or Tl can be too wide as well as too narrow."], "values": {"filled_shells": {"Th 6d": {"electrons_per_atom": 2.5, "centre_eV": null, "lower_mark_eV": null, "upper_mark_eV": -1.0}, "Th 5f": {"electrons_per_atom": 0.6, "centre_eV": -0.92, "lower_mark_eV": -3.6, "upper_mark_eV": -0.2}, "Te 5s": {"electrons_per_atom": 1.8, "centre_eV": -10.1, "lower_mark_eV": -12.2, "upper_mark_eV": -8.5}, "Te 5p": {"electrons_per_atom": 4.7, "centre_eV": -1.65, "lower_mark_eV": -3.6, "upper_mark_eV": -0.3}}, "shares_within_0.3_eV_of_the_valence_band_top_percent": {"Te 5p": 85, "Ra 6d": 7, "Th 5f": 3, "Th 6d": 1, "the rest": 3}, "shares_within_0.3_eV_of_the_conduction_band_bottom_percent": {"Te 5p": 84, "Ra 6d": 6, "Te 5s": 5, "Th 6d": 2, "the rest": 3}, "shares_of_the_highest_filled_state_percent": {"Te 5p": 86, "Th 5f": 5, "Ra 6d": 4, "Th 6d": 2, "the rest": 2}, "shares_of_the_lowest_empty_state_percent": {"Te 5p": 79, "Ra 6d": 11, "Te 5s": 6, "Th 6d": 1, "the rest": 3}}, "structure": {"cell": {"a": 6.333, "b": 13.528, "c": 10.336}, "sites": [["Ra", "2a", 0, 0, 0], ["Ra", "4d", 0, 0.2603, 0.2911], ["Th", "2b", 0, 0.5, 0.906], ["Te", "2a", 0, 0, 0.3509], ["Te", "4c", 0.2802, 0, 0.6905], ["Te", "4d", 0, 0.2668, 0.9473], ["Te", "4d", 0, 0.3977, 0.6186]], "relaxed_in": "r²SCAN+rVV10", "starting_structure": "a guess, made by putting other elements into another crystal's structure, with its cell estimated from like compounds, by learned potentials and a fit to DFT's volumes"}, "ground_state": {"method": "r²SCAN+rVV10", "program": "our DFT code", "energy_above_hull_meV_per_atom": 15, "magnetic_order": "none"}, "notes_on_the_results": {"notes": ["Part of Th 6d lies far down, among the s bands, which pull its lower mark down to −9.8 eV, and can pull its centre too, which comes out at −2.80 eV, so neither is given as a value."]}, "run_times": {"this_property": ["Our DFT code, r²SCAN+rVV10 single point with density of states, 2 runs (11 atoms, 6×6×6 k-mesh, 11×11×11 k-mesh for the density of states): 1.9 to 3.5 min each on 16 vCPUs.", "Of these, the runs added for the analysis of the shells (methods run: r²SCAN+rVV10) used 55 vCPU-minutes.", "Of these, the runs added for the analysis of the band edges (methods run: r²SCAN+rVV10) used 31 vCPU-minutes.", "A calculation may also rest on runs that weren't added for it."]}}